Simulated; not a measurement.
{"material": "Fm-3m Cs₂ZrCl₆(110) on P2₁/m ZrS₃(001)", "family": "junctions of semiconductors and insulators", "design": {"substrate": "ZrS3", "film": "Cs2ZrCl6", "fit": 1}, "method": "One abrupt interface between two stoichiometric slabs in vacuum, at 0 K, with the film strained to the substrate. Indices are on the axes of each space group's standard setting. Each crystal was relaxed beforehand in r²SCAN+rVV10 in VASP. The learned potential PET-MAD ranked its faces and endings, and with D3 chose the arrangement, and but for magnetic metals and some other magnets set the film's thinning and inner displacements and each slab's far face, which DFT holds as they are. r²SCAN+rVV10 in our DFT code (PAW, 480 eV, dipole correction) relaxed up to 6 Å on each side of the interface, and the same atoms of each slab alone, for up to three pairs of endings. The values are those of the pair with the highest work of separation less the cost of its two cuts, which is the potential's less what the bare slabs gain in DFT. Band edges are those of the unstrained bulk crystals in HSE06, plus any spin–orbit shift from r²SCAN in VASP, lined up by the atoms' potentials in each slab's middle, and followed to the interface along any field there.", "check_against_measurements": {"summary": "The valence offsets were compared with published measurements on 103 pairs, whatever face was measured, and the conduction offsets on 40, many of them derived from measured gaps. They were 0.91 and 0.93 eV off (root mean square). Half of the valence offsets were within 0.38 eV, but 19 missed by over 1 eV, and the worst by 3.9 eV. Sorted afterwards, those with a face that is said to be made neutral by a partly filled plane, or with a warning of a field, did no better than predicting no change, and those with a gap of over 6 eV were about 1.2 eV off. The work and the dipole are unchecked. About a fifth of the library was added after this comparison: most of its magnets, ordered alloys and semimetals, every crystal of over 24 atoms, and those with Pr, Nd or a noble gas.", "properties": {"valence offset": {"bar": "missed, with a mean error in a change of 0.92 eV, against a bar of 0.35 and 1.76 for predicting no change", "least_change_taken_as_resolved": "0.95 eV"}, "conduction offset": {"bar": "missed, with a mean error in a change of 0.70 eV, against a bar of 0.35 and 1.42 for predicting no change", "least_change_taken_as_resolved": "0.95 eV"}}}, "known_limit": "Our DFT code often warns that a k-mesh, which is shifted off Γ, lacks the crystal's symmetry. For 107 bulk crystals with that warning, the HSE06 gaps were within 0.1 eV of VASP's. Its effect on the slabs is untested.", "warnings": ["Nothing tests how far the two crystals would react in time, or whether this interface could be grown. Other faces, endings or oxygen contents can give very different values."], "caution": "Some of these results are doubtful; see the notes after them.", "substrate": {"formula": "ZrS3", "space_group": "P2_1/m", "lattice_lengths_A": [5.143, 3.637, 9.022], "face": "(001)", "cells_in_the_ending": 1, "outer_planes_before_relaxing": "S₂, Zr at 1.6 Å, S at 2.5 Å", "on_the_relaxed_bare_face": "each element's outermost atom lies at a depth of 0.0 Å for S and 1.6 Å for Zr", "hse06_gap_eV": 1.97, "r2scan_rvv10_gap_without_spin_orbit_coupling_eV": 1.43, "spin_orbit_coupling_included": true, "bare_ionisation_energy_eV": 6.61, "bare_electron_affinity_eV": 4.64}, "film": {"formula": "Cs2ZrCl6", "space_group": "Fm-3m", "lattice_lengths_A": [10.317, 10.317, 10.317], "face": "(110)", "cells_in_the_ending": 1, "outer_planes_before_relaxing": "Cl₂, Cs₂ZrCl₂ at 1.7 Å (the cut goes through a plane of Cl₄, and leaves it partly filled, with Cl₂)", "on_the_relaxed_bare_face": "each element's outermost atom lies at a depth of 0.0 Å for Cl, 1.6 Å for Zr and 1.8 Å for Cs", "note": "The lattice lengths are the unstrained crystal's, and the bare levels the strained film's.", "hse06_gap_eV": 4.92, "r2scan_rvv10_gap_without_spin_orbit_coupling_eV": 4.04, "spin_orbit_coupling_included": true, "bare_ionisation_energy_eV": 8.16, "bare_electron_affinity_eV": 3.24}, "fit": "1 cell of Cs₂ZrCl₆(110) on 4 of ZrS₃(001), with [1-10] along [010], in 74.8 Å² and 141 atoms; the film is strained by −0.3% and −0.3% in the plane and +0.5% along its normal", "values": {"valence_offset_eV": -1.51, "conduction_offset_eV": 1.44, "work_of_separation_J_per_m2": 0.16, "shortest_distance_across_A": 3.57, "interface_dipole_eV": 0.04, "alignment": "straddling (type I), with the lower conduction edge in ZrS₃ and the higher valence edge in ZrS₃"}, "standard_errors": {}, "definitions": {"valence_offset_eV": "The film's valence edge less the substrate's.", "conduction_offset_eV": "The film's conduction edge less the substrate's.", "work_of_separation_J_per_m2": "The energy to part the interface into two relaxed slabs, with the film still strained.", "shortest_distance_across_A": "The shortest distance between an atom of the substrate and one of the film.", "interface_dipole_eV": "How far joining raises the film's levels against the substrate's, from where a common vacuum level puts them."}, "search": ["the learned potential PET-MAD, with D3's dispersion, relaxed 32 placings, and has a work of separation of 0.17 J/m² for this one", "ZrS₃ ends, before relaxing and in one cell of its face, in S₂, Zr at 1.6 Å, S at 2.5 Å", "Cs₂ZrCl₆ ends, before relaxing and in one cell of its face, in Cl₂, Cs₂ZrCl₂ at 1.7 Å (the cut goes through a plane of Cl₄, and leaves it partly filled, with Cl₂)"], "other_endings": [], "bonding": "shortest distance across 3.57 Å (Cl–S, the film's atom first); contacts within 1.17 times their covalent radii and 0.7 Å of both atoms' shortest: none", "structure": {"cell_A": [[7.273, 0.0, 0.0], [0.0, 10.286, 0.0], [0.0, 0.0, 57.6]], "symbols": "S S Zr S S Zr S S S S Zr S S Zr S S S S Zr S S Zr S S S S Zr S S Zr S S S S Zr S S Zr S S S S Zr S S Zr S S S S Zr S S Zr S S S S Zr S S Zr S S S S Zr S S Zr S S S S Zr S S Zr S S S S Zr S S Zr S S S S Zr S S Zr S S Cl Cl Cs Cs Zr Cl Cl Cl Cl Cl Cl Cs Cs Zr Cl Cl Cl Cl Cl Cl Cs Cs Zr Cl Cl Cl Cl Cl Cl Cs Cs Zr Cl Cl Cl Cl Cl Cl Cs Cs Zr Cl Cl Cl Cl", "substrate_atoms": 96, "positions_from_the_learned_potential_A": [[0.91, 5.06, 6.55], [0.9, 1.98, 6.56], [2.73, 0.95, 8.13], [2.73, 3.52, 9.04], [0.91, 0.94, 9.99], [0.91, 3.52, 10.9], [2.73, 2.47, 12.46], [2.73, 4.54, 12.48], [0.91, 1.09, 15.5], [0.91, 3.15, 15.52], [2.73, 2.11, 17.08], [2.73, 4.68, 17.98], [0.91, 2.11, 18.95], [0.91, 4.68, 19.85], [2.73, 3.64, 21.41], [2.73, 0.56, 21.43], [0.91, 2.25, 24.45], [0.91, 4.31, 24.47], [2.73, 3.27, 26.03], [2.73, 0.7, 26.93], [0.91, 3.27, 27.89], [0.91, 0.71, 28.8], [2.73, 4.81, 30.39], [2.73, 1.73, 30.4], [0.91, 10.2, 6.55], [0.9, 7.12, 6.56], [2.73, 6.09, 8.13], [2.73, 8.66, 9.04], [0.91, 6.08, 9.99], [0.91, 8.66, 10.9], [2.73, 7.62, 12.46], [2.73, 9.68, 12.48], [0.91, 6.23, 15.5], [0.91, 8.29, 15.52], [2.73, 7.25, 17.08], [2.73, 9.82, 17.98], [0.91, 7.25, 18.95], [0.91, 9.82, 19.85], [2.73, 8.78, 21.41], [2.73, 5.7, 21.43], [0.91, 7.39, 24.45], [0.91, 9.46, 24.47], [2.73, 8.42, 26.03], [2.73, 5.84, 26.94], [0.91, 8.41, 27.89], [0.91, 5.84, 28.8], [2.73, 9.95, 30.35], [2.73, 6.88, 30.35], [4.55, 5.06, 6.55], [4.54, 1.98, 6.56], [6.36, 0.95, 8.13], [6.36, 3.52, 9.04], [4.54, 0.94, 9.99], [4.55, 3.52, 10.9], [6.36, 2.47, 12.46], [6.36, 4.54, 12.48], [4.55, 1.09, 15.5], [4.55, 3.15, 15.52], [6.36, 2.11, 17.08], [6.36, 4.68, 17.98], [4.55, 2.11, 18.95], [4.55, 4.68, 19.85], [6.36, 3.64, 21.41], [6.36, 0.56, 21.43], [4.55, 2.25, 24.45], [4.55, 4.31, 24.47], [6.36, 3.27, 26.03], [6.37, 0.7, 26.93], [4.55, 3.27, 27.89], [4.55, 0.71, 28.8], [6.37, 4.82, 30.38], [6.36, 1.73, 30.38], [4.55, 10.2, 6.55], [4.54, 7.12, 6.56], [6.36, 6.09, 8.13], [6.36, 8.66, 9.04], [4.54, 6.08, 9.99], [4.55, 8.66, 10.9], [6.36, 7.62, 12.46], [6.36, 9.68, 12.48], [4.55, 6.23, 15.5], [4.55, 8.29, 15.52], [6.36, 7.25, 17.08], [6.36, 9.82, 17.98], [4.55, 7.25, 18.95], [4.55, 9.82, 19.85], [6.36, 8.78, 21.41], [6.36, 5.7, 21.43], [4.55, 7.39, 24.45], [4.55, 9.46, 24.47], [6.36, 8.42, 26.03], [6.37, 5.84, 26.94], [4.55, 8.41, 27.89], [4.55, 5.84, 28.8], [6.37, 9.95, 30.34], [6.36, 6.88, 30.34], [4.57, 8.43, 51.04], [0.88, 8.42, 51.05], [2.73, 5.98, 49.22], [2.73, 0.59, 49.21], [6.37, 8.43, 49.39], [6.37, 0.62, 49.31], [6.36, 5.95, 49.31], [0.81, 8.42, 47.56], [4.65, 8.43, 47.56], [1.0, 3.29, 47.41], [4.46, 3.28, 47.41], [6.37, 0.69, 45.66], [6.37, 5.89, 45.66], [2.73, 3.29, 45.63], [2.73, 5.76, 45.63], [2.72, 0.82, 45.62], [4.48, 3.28, 43.89], [0.98, 3.29, 43.89], [4.62, 8.43, 43.73], [0.84, 8.43, 43.73], [2.73, 5.85, 41.98], [2.73, 0.72, 41.98], [6.37, 8.43, 41.98], [6.37, 0.61, 41.98], [6.36, 5.96, 41.98], [0.84, 8.43, 40.23], [4.62, 8.43, 40.23], [0.98, 3.29, 40.07], [4.48, 3.28, 40.07], [6.37, 0.7, 38.3], [6.37, 5.87, 38.3], [2.73, 3.28, 38.32], [2.73, 5.75, 38.32], [2.72, 0.81, 38.33], [4.46, 3.27, 36.55], [1.0, 3.28, 36.55], [4.65, 8.43, 36.45], [0.82, 8.43, 36.45], [2.74, 5.92, 34.67], [2.74, 0.64, 34.69], [6.37, 8.43, 34.64], [6.37, 0.62, 34.65], [6.37, 5.95, 34.67], [0.91, 8.42, 33.0], [4.56, 8.42, 33.0]], "relaxed_positions_A": [[0.91, 5.06, 6.55], [0.9, 1.98, 6.56], [2.73, 0.95, 8.13], [2.73, 3.52, 9.04], [0.91, 0.94, 9.99], [0.91, 3.52, 10.9], [2.73, 2.47, 12.46], [2.73, 4.54, 12.48], [0.91, 1.09, 15.5], [0.91, 3.15, 15.52], [2.73, 2.11, 17.08], [2.73, 4.68, 17.98], [0.91, 2.11, 18.95], [0.91, 4.68, 19.85], [2.73, 3.64, 21.41], [2.73, 0.56, 21.43], [0.91, 2.25, 24.45], [0.91, 4.31, 24.47], [2.73, 3.27, 26.03], [2.73, 0.71, 26.93], [0.91, 3.27, 27.9], [0.9, 0.71, 28.8], [2.73, 4.81, 30.4], [2.73, 1.73, 30.4], [0.91, 10.2, 6.55], [0.9, 7.12, 6.56], [2.73, 6.09, 8.13], [2.73, 8.66, 9.04], [0.91, 6.08, 9.99], [0.91, 8.66, 10.9], [2.73, 7.62, 12.46], [2.73, 9.68, 12.48], [0.91, 6.23, 15.5], [0.91, 8.29, 15.52], [2.73, 7.25, 17.08], [2.73, 9.82, 17.98], [0.91, 7.25, 18.95], [0.91, 9.82, 19.85], [2.73, 8.78, 21.41], [2.73, 5.7, 21.43], [0.91, 7.39, 24.45], [0.91, 9.46, 24.47], [2.73, 8.42, 26.03], [2.73, 5.84, 26.93], [0.91, 8.42, 27.9], [0.9, 5.84, 28.8], [2.73, 9.95, 30.34], [2.73, 6.88, 30.35], [4.55, 5.06, 6.55], [4.54, 1.98, 6.56], [6.36, 0.95, 8.13], [6.36, 3.52, 9.04], [4.54, 0.94, 9.99], [4.55, 3.52, 10.9], [6.36, 2.47, 12.46], [6.36, 4.54, 12.48], [4.55, 1.09, 15.5], [4.55, 3.15, 15.52], [6.36, 2.11, 17.08], [6.36, 4.68, 17.98], [4.55, 2.11, 18.95], [4.55, 4.68, 19.85], [6.36, 3.64, 21.41], [6.36, 0.56, 21.43], [4.55, 2.25, 24.45], [4.55, 4.31, 24.47], [6.36, 3.27, 26.03], [6.36, 0.7, 26.93], [4.55, 3.27, 27.9], [4.55, 0.71, 28.8], [6.36, 4.81, 30.39], [6.36, 1.74, 30.39], [4.55, 10.2, 6.55], [4.54, 7.12, 6.56], [6.36, 6.09, 8.13], [6.36, 8.66, 9.04], [4.54, 6.08, 9.99], [4.55, 8.66, 10.9], [6.36, 7.62, 12.46], [6.36, 9.68, 12.48], [4.55, 6.23, 15.5], [4.55, 8.29, 15.52], [6.36, 7.25, 17.08], [6.36, 9.82, 17.98], [4.55, 7.25, 18.95], [4.55, 9.82, 19.85], [6.36, 8.78, 21.41], [6.36, 5.7, 21.43], [4.55, 7.39, 24.45], [4.55, 9.46, 24.47], [6.36, 8.42, 26.03], [6.36, 5.84, 26.93], [4.55, 8.42, 27.9], [4.55, 5.84, 28.8], [6.37, 9.95, 30.34], [6.36, 6.88, 30.35], [4.57, 8.43, 51.02], [0.89, 8.42, 51.03], [2.74, 5.98, 49.2], [2.73, 0.58, 49.19], [6.37, 8.43, 49.37], [6.37, 0.62, 49.29], [6.36, 5.95, 49.29], [0.81, 8.42, 47.54], [4.65, 8.42, 47.54], [1.0, 3.28, 47.39], [4.46, 3.28, 47.39], [6.37, 0.68, 45.64], [6.37, 5.88, 45.64], [2.73, 3.28, 45.61], [2.73, 5.76, 45.6], [2.73, 0.81, 45.6], [4.48, 3.28, 43.87], [0.98, 3.28, 43.87], [4.62, 8.43, 43.71], [0.84, 8.43, 43.71], [2.73, 5.85, 41.96], [2.73, 0.72, 41.96], [6.37, 8.43, 41.96], [6.37, 0.61, 41.96], [6.36, 5.96, 41.96], [0.84, 8.43, 40.21], [4.62, 8.43, 40.21], [0.98, 3.28, 40.05], [4.48, 3.28, 40.05], [6.37, 0.7, 38.29], [6.37, 5.87, 38.29], [2.73, 3.28, 38.3], [2.73, 5.75, 38.3], [2.73, 0.81, 38.31], [4.47, 3.28, 36.53], [0.99, 3.28, 36.53], [4.64, 8.43, 36.45], [0.82, 8.43, 36.45], [2.73, 5.92, 34.68], [2.74, 0.64, 34.69], [6.37, 8.42, 34.64], [6.37, 0.62, 34.66], [6.37, 5.94, 34.66], [0.91, 8.42, 33.01], [4.55, 8.42, 33.01]], "largest_force_eV_per_A": 0.012}, "notes_on_the_results": {"warnings": ["Cs₂ZrCl₆'s bare levels, and so the dipole, are those of its partly filled plane, and may be far from a real surface's. So may the line-up, where the crystals hardly bond."]}, "run_times": ["structure search with the learned potential PET-MAD and D3 (141 atoms): 317 s on 16 vCPUs (AMD EPYC).", "r²SCAN+rVV10 potentials and edges of a bulk crystal in our DFT code, 2 runs (8 to 9 atoms): 8 s each on 16 vCPUs (AMD EPYC).", "HSE06 band edges of a bulk crystal in our DFT code, 2 runs (8 to 9 atoms): 9 to 10 s each on 16 vCPUs (AMD EPYC).", "r²SCAN+rVV10 relaxation of a slab in our DFT code, 3 runs (45 to 141 atoms): 35 to 114 s each on 16 vCPUs (AMD EPYC).", "r²SCAN+rVV10 single point of a slab in our DFT code, 3 runs (45 to 141 atoms): 20 to 113 s each on 16 vCPUs (AMD EPYC, Intel Xeon)."]}